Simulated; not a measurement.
{"formula": "RaTeO3", "space_group": "P2_1/m", "property": "Bader charges", "method": {"name": "r²SCAN, with Bader's analysis of the density", "program": "our DFT code", "known_error": "In our tests on over 100 crystals, our DFT code's and VASP's mean charges of an element differed by 0.01 e in the median, and by about 0.3 e at most, in perchlorates, where our DFT code's match a calculation with all the electrons."}, "notes": ["A Bader charge is not an oxidation state: in a salt it's usually smaller, and in an alloy it also counts how the atoms share the space.", "Our own script averages the atoms' charges, and gives any maximum of the density on a bond between two like atoms of a non-metal or metalloid to those atoms.", "The values leave out spin–orbit coupling.", "The remaining notes are on the crystal's structure and ground state.", "Nearly all the compounds of Ra from which the hull is built are copies of like elements' compounds, so a missing competing phase is likelier than usual.", "The gap in r²SCAN is typically 20 to 30% too narrow, by our tests."], "structure": {"cell": {"a": 4.775, "b": 6.031, "c": 7.269, "beta": 106.75}, "sites": [["Ra", "2e", 0.1591, 0.25, 0.3066], ["Te", "2e", 0.4318, 0.25, 0.8487], ["O", "2e", 0.8359, 0.25, 0.8854], ["O", "4f", 0.3243, 0.0154, 0.6749]], "relaxed_in": "r²SCAN", "starting_structure": "a guess, made by putting other elements into another crystal's structure, with its cell estimated from like compounds, by learned potentials and a fit to DFT's volumes"}, "values": {"mean_charges_e": {"Ra": 1.7, "Te": 2.19, "O": -1.3}, "mean_basin_volumes_Å3": {"Ra": 28.5, "Te": 19.2, "O": 17.5}}, "ground_state": {"method": "r²SCAN", "program": "our DFT code", "energy_above_hull_meV_per_atom": 0, "magnetic_order": "none"}, "run_times": {"this_property": ["Our DFT code, r²SCAN single point with Bader charges (10 atoms, 200 k-points): 49 s on 4 vCPUs (Intel Xeon)."]}}